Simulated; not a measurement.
{"series": "Thermal ALD from MoBr4 and Si2H6", "what_changes": "the film or its face", "about": "These values are gathered from the members' own records, and the series may have further members that aren't given here. A pair of members is compared in the methods that have both. The methods disagree on it if two put it in opposite orders, each by more than any stated margin, and it's otherwise too close to tell if one is within that margin. Signs are counted likewise. A percentage is null where the mean size is within the margin. Agreement between methods doesn't show that they're right.", "quantities": [{"quantity": "the lowest temperature at which the film grows, limited or not, in K", "methods_and_checks": ["Our own mean-field simulations of thermal ALD on one face of the film, every 25 °C from 50 to 650 °C, with rate constants from plane-wave DFT: rev-vdW-DF2's structures and vibrations, and each functional's single points. Doses are 10 Pa of the precursor for 2 s and 100 Pa of each co-reactant for 10 s. optB88-vdW is close kin to rev-vdW-DF2, and RPBE has no dispersion, which can give a molecule a false barrier to landing. The model has only the film's own surface and buries free carbon only where a quantity says so, so it can miss the decomposition that ends a real window. It assumes that by-products never return, so that an uphill cycle can run, that a dose of Si or B limits itself, and that just one layer of a compound film can react in a cycle, and mixes freely. It also assumes that H and a co-reactant's own species don't crowd the precursor's, though in DFT's layers they do. Many windows rest on that, so a note gives rev-vdW-DF2's value with shared crowding where it differs. Each cycle has its own list of steps, whose choice can change a carbon-bearing precursor's growth hundreds of times, and decide whether there is any. A full layer can jam, since a step's products need their whole size in it, which can give a false lack of growth. Growth can be very sensitive to those sizes: making one residue 7% smaller cut one cycle's a hundredfold, and giving fragments that differ only in H their own sizes, in place of one, moved some onsets by over 200 K, in several functionals alike. Growth counts as the film's where it's near its composition, the precursor doesn't go on depositing with its residues, and no one foreign solid stays favoured, with over one atom a nm² of its foreign elements on the face, through all the doses (in unlimited growth, the precursor's) of the last cycle, or of most of the last ones where they swing. One usually is after some dose, so a real film may be impure. Growth doesn't count as self-limited where a longer dose of the precursor, or of a co-reactant with Al or Zn, was found to raise the deposit steeply, to several layers. All four functionals put every checked deposition from a halide, a carbonyl or RuO4 too far uphill, by about half of its enthalpy's mean size, so a lack of growth, or etching, may be false even where they agree. This model missed our pass mark against published processes (70% of each outcome right, and temperatures within 50 K, better than guessing their median and 75% in order). So did an earlier version, whose cases guided its changes. It ran at its own doses, on flat faces, and is fitted to no case, but wasn't built blind to any. Growth counted, self-limited or not, at any temperature that the paper tried, unless one foreign solid stayed favoured. The figures are rev-vdW-DF2's. Its new cases are too few for a pass. Of 6 processes that grew the metal, it grew it in 3, but all of those are just old cases with one more dose. In 6 that grew an oxide or a nitride, it grew no metal, but nothing else either. For 7 precursors, its temperatures of decomposition were a mean 219 K from the published ones (42% of the absolute temperature; +162 K with its sign), or 120 K (23%; +40 K) if their carbon can become graphite, against 85 K for guessing their median. Many of the published ones are only upper bounds, and one is disputed. On the old cases, which are no test of the changes, it grew the metal in 19 of the 24 that did (RPBE in 4, and rev-vdW-DF2 in 2 if every adsorbate crowds every other), and wrongly in 3 of the 11 that didn't. It was off by 78 K (16%; +58 K) in 18 lowest reported temperatures of growth, against 47 K for guessing, and by 267 K (50%; +255 K) in 8 of decomposition, or 126 K (24%; +37 K) with graphite, against 86 K. Temperatures outside 50 to 650 °C count as those ends, and without graphite 9 of the 15 precursors didn't decompose below 650 °C. Most of the processes that grew the metal burn the ligands of Ru, Rh or Ir, and none confirms the model's growth from a chloride, or of a silicide or an aluminide. The model also missed our pass mark on published processes for Co, Cu, Ni, Pt, W and four nitrides, with no silicide or aluminide among them. They were listed beforehand, but the model was then changed after runs on closely related cycles, and a few weren't calculated. In rev-vdW-DF2 it grew the metal in 13 of 15 that did (7 if every adsorbate crowds every other, and 4 in RPBE), though two of those were only a Cu precursor's own decomposition. The count stayed at 13 until more of nitrogen's steps were added, which made it 14, but that came after these results had been seen, so the gain is no test. It grew the metal in just 2 of 12 more that had been set aside as poorer tests. It grew a conducting nitride in 2 of 10 that did, and only from 450 °C. Of 28 that gave an oxide, another nitride or nothing, it wrongly grew the conductor in 11 (4 with that crowding), and nothing in 14. With O₂ or O₃ as the only co-reactant, all 12 processes of Co, Cu, Ni and W really gave oxides, but it gave the metal in 7. It was off by a mean 122 K (23% of the absolute temperature; +89 K with its sign) in 11 lowest reported temperatures of growth, most of all on the nitrides, against 79 K for guessing their median. In 11 temperatures of decomposition, many only bounds and none on Cu or Ni, it was off by 264 K (51%; +264 K), or 135 K (26%; +84 K) with graphite, against 66 K. Those figures count as 650 °C the 2 that didn't grow below that, and the 7 that didn't decompose (1 with graphite)."], "members": [{"member": "Mo(110)", "note": "With shared crowding, none. How much of it would form wasn't calculated. At 350 °C rev-vdW-DF2 favours solid MoSi2 after Si2H6, by 0.56 eV an atom. The model keeps such atoms on top, for another dose to remove, so a real film may be less pure, or that solid. MoBr3 leaves as fast as its vapour pressure in the model allows at 400 °C in r²SCAN+rVV10. That rate is an upper bound, and the pressure can be several powers of ten off, so any etching, onset or end of growth there is unsure.", "rev-vdW-DF2": 573.0, "r²SCAN+rVV10": 623.0, "optB88-vdW": 523.0, "RPBE": 348.0}, {"member": "Mo₃Si(110)", "note": "None up to 923 K in rev-vdW-DF2, r²SCAN+rVV10, optB88-vdW and RPBE. Any metal from the precursor by itself grows at this compound face's rates, though it would soon cover the face, so such growth may be false. MoBr3 leaves as fast as its vapour pressure in the model allows at 400 °C in r²SCAN+rVV10. That rate is an upper bound, and the pressure can be several powers of ten off, so any etching, onset or end of growth there is unsure."}, {"member": "Mo₅Si₃(110)", "note": "None up to 923 K in rev-vdW-DF2, r²SCAN+rVV10, optB88-vdW and RPBE. Any metal from the precursor by itself grows at this compound face's rates, though it would soon cover the face, so such growth may be false. MoBr3 leaves as fast as its vapour pressure in the model allows at 350 to 450 °C in rev-vdW-DF2; 400 to 500 °C in r²SCAN+rVV10; 375 to 475 °C in optB88-vdW. That rate is an upper bound, and the pressure can be several powers of ten off, so any etching, onset or end of growth there is unsure."}, {"member": "hexagonal MoSi₂(10-11)", "note": "None up to 923 K in RPBE. With shared crowding, 573 K. The model keeps such atoms on top, for another dose to remove, so a real film may be less pure, or that solid. Any metal from the precursor by itself grows at this compound face's rates, though it would soon cover the face, so such growth may be false. MoBr3 leaves as fast as its vapour pressure in the model allows at 400 °C in r²SCAN+rVV10. That rate is an upper bound, and the pressure can be several powers of ten off, so any etching, onset or end of growth there is unsure. At 75 °C in optB88-vdW, where no growth is given, Mo starts to deposit within 200 more cycles, though perhaps not as the pure film. A functional was run so long at one temperature at most, so growth may start late at others too. Such swings need the model's uniform layer, and may not be real. In rev-vdW-DF2 at 100 to 400 °C a dose converts or removes nearly all of the main solid in the one layer within reach, so with a deeper reach it might go on. Near or below the simulated amounts of Br*, DFT's layers rebuild the face or react, so their saturation is unsure, and a real face may go on reacting.", "rev-vdW-DF2": 473.0}, {"member": "tetragonal MoSi₂(110)", "note": "With shared crowding, 648 K. Any metal from the precursor by itself grows at this compound face's rates, though it would soon cover the face, so such growth may be false. MoBr3 leaves as fast as its vapour pressure in the model allows at 350 to 400 °C in rev-vdW-DF2; 400 to 500 °C in r²SCAN+rVV10; 375 to 425 °C in optB88-vdW. That rate is an upper bound, and the pressure can be several powers of ten off, so any etching, onset or end of growth there is unsure. At 275 °C in optB88-vdW the cycles don't settle, but swing, and their mean is given. Such swings need the model's uniform layer, and may not be real. In rev-vdW-DF2 at 375 to 400 °C a dose converts or removes nearly all of the main solid in the one layer within reach, so with a deeper reach it might go on.", "rev-vdW-DF2": 623.0, "r²SCAN+rVV10": 673.0, "optB88-vdW": 573.0, "RPBE": 473.0}, {"member": "tetragonal MoSi₂(112)", "note": "None up to 923 K in RPBE. With shared crowding, 723 K. At 325 °C rev-vdW-DF2 favours solid MoBr2 after MoBr4, by 0.10 eV an atom. The model keeps such atoms on top, for another dose to remove, so a real film may be less pure, or that solid. Any metal from the precursor by itself grows at this compound face's rates, though it would soon cover the face, so such growth may be false. MoBr3 leaves as fast as its vapour pressure in the model allows at 400 °C in r²SCAN+rVV10. That rate is an upper bound, and the pressure can be several powers of ten off, so any etching, onset or end of growth there is unsure. In rev-vdW-DF2 at 250 to 400 °C a dose converts or removes nearly all of the main solid in the one layer within reach, so with a deeper reach it might go on. Near or below the simulated amounts of Si*, DFT's layers rebuild the face or react, so their saturation is unsure, and a real face may go on reacting.", "rev-vdW-DF2": 498.0, "r²SCAN+rVV10": 598.0}]}, {"quantity": "the lowest temperature at which the precursor by itself goes on depositing its metal, or a carbide, nitride, oxide or phosphide of it, in K", "methods_and_checks": ["Our own mean-field simulations of thermal ALD on one face of the film, every 25 °C from 50 to 650 °C, with rate constants from plane-wave DFT: rev-vdW-DF2's structures and vibrations, and each functional's single points. Doses are 10 Pa of the precursor for 2 s and 100 Pa of each co-reactant for 10 s. optB88-vdW is close kin to rev-vdW-DF2, and RPBE has no dispersion, which can give a molecule a false barrier to landing. The model has only the film's own surface and buries free carbon only where a quantity says so, so it can miss the decomposition that ends a real window. It assumes that by-products never return, so that an uphill cycle can run, that a dose of Si or B limits itself, and that just one layer of a compound film can react in a cycle, and mixes freely. It also assumes that H and a co-reactant's own species don't crowd the precursor's, though in DFT's layers they do. Many windows rest on that, so a note gives rev-vdW-DF2's value with shared crowding where it differs. Each cycle has its own list of steps, whose choice can change a carbon-bearing precursor's growth hundreds of times, and decide whether there is any. A full layer can jam, since a step's products need their whole size in it, which can give a false lack of growth. Growth can be very sensitive to those sizes: making one residue 7% smaller cut one cycle's a hundredfold, and giving fragments that differ only in H their own sizes, in place of one, moved some onsets by over 200 K, in several functionals alike. Growth counts as the film's where it's near its composition, the precursor doesn't go on depositing with its residues, and no one foreign solid stays favoured, with over one atom a nm² of its foreign elements on the face, through all the doses (in unlimited growth, the precursor's) of the last cycle, or of most of the last ones where they swing. One usually is after some dose, so a real film may be impure. Growth doesn't count as self-limited where a longer dose of the precursor, or of a co-reactant with Al or Zn, was found to raise the deposit steeply, to several layers. All four functionals put every checked deposition from a halide, a carbonyl or RuO4 too far uphill, by about half of its enthalpy's mean size, so a lack of growth, or etching, may be false even where they agree. This model missed our pass mark against published processes (70% of each outcome right, and temperatures within 50 K, better than guessing their median and 75% in order). So did an earlier version, whose cases guided its changes. It ran at its own doses, on flat faces, and is fitted to no case, but wasn't built blind to any. Growth counted, self-limited or not, at any temperature that the paper tried, unless one foreign solid stayed favoured. The figures are rev-vdW-DF2's. Its new cases are too few for a pass. Of 6 processes that grew the metal, it grew it in 3, but all of those are just old cases with one more dose. In 6 that grew an oxide or a nitride, it grew no metal, but nothing else either. For 7 precursors, its temperatures of decomposition were a mean 219 K from the published ones (42% of the absolute temperature; +162 K with its sign), or 120 K (23%; +40 K) if their carbon can become graphite, against 85 K for guessing their median. Many of the published ones are only upper bounds, and one is disputed. On the old cases, which are no test of the changes, it grew the metal in 19 of the 24 that did (RPBE in 4, and rev-vdW-DF2 in 2 if every adsorbate crowds every other), and wrongly in 3 of the 11 that didn't. It was off by 78 K (16%; +58 K) in 18 lowest reported temperatures of growth, against 47 K for guessing, and by 267 K (50%; +255 K) in 8 of decomposition, or 126 K (24%; +37 K) with graphite, against 86 K. Temperatures outside 50 to 650 °C count as those ends, and without graphite 9 of the 15 precursors didn't decompose below 650 °C. Most of the processes that grew the metal burn the ligands of Ru, Rh or Ir, and none confirms the model's growth from a chloride, or of a silicide or an aluminide. The model also missed our pass mark on published processes for Co, Cu, Ni, Pt, W and four nitrides, with no silicide or aluminide among them. They were listed beforehand, but the model was then changed after runs on closely related cycles, and a few weren't calculated. In rev-vdW-DF2 it grew the metal in 13 of 15 that did (7 if every adsorbate crowds every other, and 4 in RPBE), though two of those were only a Cu precursor's own decomposition. The count stayed at 13 until more of nitrogen's steps were added, which made it 14, but that came after these results had been seen, so the gain is no test. It grew the metal in just 2 of 12 more that had been set aside as poorer tests. It grew a conducting nitride in 2 of 10 that did, and only from 450 °C. Of 28 that gave an oxide, another nitride or nothing, it wrongly grew the conductor in 11 (4 with that crowding), and nothing in 14. With O₂ or O₃ as the only co-reactant, all 12 processes of Co, Cu, Ni and W really gave oxides, but it gave the metal in 7. It was off by a mean 122 K (23% of the absolute temperature; +89 K with its sign) in 11 lowest reported temperatures of growth, most of all on the nitrides, against 79 K for guessing their median. In 11 temperatures of decomposition, many only bounds and none on Cu or Ni, it was off by 264 K (51%; +264 K), or 135 K (26%; +84 K) with graphite, against 66 K. Those figures count as 650 °C the 2 that didn't grow below that, and the 7 that didn't decompose (1 with graphite)."], "members": [{"member": "Mo(110)", "note": "None up to 923 K in RPBE.", "rev-vdW-DF2": 723.0, "r²SCAN+rVV10": 823.0, "optB88-vdW": 748.0}, {"member": "Mo₃Si(110)", "note": "None up to 923 K in r²SCAN+rVV10 and RPBE. Any metal from the precursor by itself grows at this compound face's rates, though it would soon cover the face, so such growth may be false. MoBr3 leaves as fast as its vapour pressure in the model allows at 400 °C in r²SCAN+rVV10. That rate is an upper bound, and the pressure can be several powers of ten off, so any etching, onset or end of growth there is unsure.", "rev-vdW-DF2": 648.0, "optB88-vdW": 698.0}, {"member": "Mo₅Si₃(110)", "note": "None up to 923 K in RPBE. Any metal from the precursor by itself grows at this compound face's rates, though it would soon cover the face, so such growth may be false. MoBr3 leaves as fast as its vapour pressure in the model allows at 400 °C in r²SCAN+rVV10. That rate is an upper bound, and the pressure can be several powers of ten off, so any etching, onset or end of growth there is unsure.", "rev-vdW-DF2": 823.0, "r²SCAN+rVV10": 873.0, "optB88-vdW": 798.0}, {"member": "hexagonal MoSi₂(10-11)", "note": "None up to 923 K in r²SCAN+rVV10 and RPBE. Any metal from the precursor by itself grows at this compound face's rates, though it would soon cover the face, so such growth may be false. MoBr3 leaves as fast as its vapour pressure in the model allows at 400 °C in r²SCAN+rVV10. That rate is an upper bound, and the pressure can be several powers of ten off, so any etching, onset or end of growth there is unsure. Near or below the simulated amounts of Br*, DFT's layers rebuild the face or react, so their saturation is unsure, and a real face may go on reacting.", "rev-vdW-DF2": 648.0, "optB88-vdW": 698.0}, {"member": "tetragonal MoSi₂(110)", "note": "None up to 923 K in r²SCAN+rVV10. Any metal from the precursor by itself grows at this compound face's rates, though it would soon cover the face, so such growth may be false. MoBr3 leaves as fast as its vapour pressure in the model allows at 400 °C in r²SCAN+rVV10. That rate is an upper bound, and the pressure can be several powers of ten off, so any etching, onset or end of growth there is unsure.", "rev-vdW-DF2": 798.0, "optB88-vdW": 798.0, "RPBE": 648.0}, {"member": "tetragonal MoSi₂(112)", "note": "None up to 923 K in r²SCAN+rVV10. Any metal from the precursor by itself grows at this compound face's rates, though it would soon cover the face, so such growth may be false. MoBr3 leaves as fast as its vapour pressure in the model allows at 400 °C in r²SCAN+rVV10. That rate is an upper bound, and the pressure can be several powers of ten off, so any etching, onset or end of growth there is unsure.", "rev-vdW-DF2": 798.0, "optB88-vdW": 848.0, "RPBE": 923.0}], "agreement": {"all methods but RPBE": {"on_each_member's_sign": {"agree": 6, "disagree": 0}, "on_each_pair's_order": {"agree": 11, "disagree": 0, "too_close_to_tell": 4}}, "all methods": {"on_each_member's_sign": {"agree": 6, "disagree": 0}, "on_each_pair's_order": {"agree": 11, "disagree": 0, "too_close_to_tell": 4}}, "optB88-vdW against rev-vdW-DF2": {"on_each_member's_sign": {"agree": 6, "disagree": 0}, "on_each_pair's_order": {"agree": 11, "disagree": 0, "too_close_to_tell": 4}, "mean_absolute_difference_as_percent_of_the_mean_size": 4.5, "mean_absolute_difference_in_changes_between_members_as_percent_of_their_mean_size": 39.3}, "r²SCAN+rVV10 against rev-vdW-DF2": {"on_each_member's_sign": {"agree": 2, "disagree": 0}, "on_each_pair's_order": {"agree": 1, "disagree": 0}, "mean_absolute_difference_as_percent_of_the_mean_size": 9.7, "mean_absolute_difference_in_changes_between_members_as_percent_of_their_mean_size": 50.0}, "RPBE against rev-vdW-DF2": {"on_each_member's_sign": {"agree": 2, "disagree": 0}, "on_each_pair's_order": {"agree": 0, "disagree": 0, "too_close_to_tell": 1}, "mean_difference": -12.5, "mean_absolute_difference_as_percent_of_the_mean_size": 17.2, "mean_absolute_difference_in_changes_between_members_as_percent_of_their_mean_size": null}}}, {"quantity": "the width of the film's window of self-limited growth up to 400 °C, in K (25 for each temperature in it)", "methods_and_checks": ["Our own mean-field simulations of thermal ALD on one face of the film, every 25 °C from 50 to 650 °C, with rate constants from plane-wave DFT: rev-vdW-DF2's structures and vibrations, and each functional's single points. Doses are 10 Pa of the precursor for 2 s and 100 Pa of each co-reactant for 10 s. optB88-vdW is close kin to rev-vdW-DF2, and RPBE has no dispersion, which can give a molecule a false barrier to landing. The model has only the film's own surface and buries free carbon only where a quantity says so, so it can miss the decomposition that ends a real window. It assumes that by-products never return, so that an uphill cycle can run, that a dose of Si or B limits itself, and that just one layer of a compound film can react in a cycle, and mixes freely. It also assumes that H and a co-reactant's own species don't crowd the precursor's, though in DFT's layers they do. Many windows rest on that, so a note gives rev-vdW-DF2's value with shared crowding where it differs. Each cycle has its own list of steps, whose choice can change a carbon-bearing precursor's growth hundreds of times, and decide whether there is any. A full layer can jam, since a step's products need their whole size in it, which can give a false lack of growth. Growth can be very sensitive to those sizes: making one residue 7% smaller cut one cycle's a hundredfold, and giving fragments that differ only in H their own sizes, in place of one, moved some onsets by over 200 K, in several functionals alike. Growth counts as the film's where it's near its composition, the precursor doesn't go on depositing with its residues, and no one foreign solid stays favoured, with over one atom a nm² of its foreign elements on the face, through all the doses (in unlimited growth, the precursor's) of the last cycle, or of most of the last ones where they swing. One usually is after some dose, so a real film may be impure. Growth doesn't count as self-limited where a longer dose of the precursor, or of a co-reactant with Al or Zn, was found to raise the deposit steeply, to several layers. All four functionals put every checked deposition from a halide, a carbonyl or RuO4 too far uphill, by about half of its enthalpy's mean size, so a lack of growth, or etching, may be false even where they agree. This model missed our pass mark against published processes (70% of each outcome right, and temperatures within 50 K, better than guessing their median and 75% in order). So did an earlier version, whose cases guided its changes. It ran at its own doses, on flat faces, and is fitted to no case, but wasn't built blind to any. Growth counted, self-limited or not, at any temperature that the paper tried, unless one foreign solid stayed favoured. The figures are rev-vdW-DF2's. Its new cases are too few for a pass. Of 6 processes that grew the metal, it grew it in 3, but all of those are just old cases with one more dose. In 6 that grew an oxide or a nitride, it grew no metal, but nothing else either. For 7 precursors, its temperatures of decomposition were a mean 219 K from the published ones (42% of the absolute temperature; +162 K with its sign), or 120 K (23%; +40 K) if their carbon can become graphite, against 85 K for guessing their median. Many of the published ones are only upper bounds, and one is disputed. On the old cases, which are no test of the changes, it grew the metal in 19 of the 24 that did (RPBE in 4, and rev-vdW-DF2 in 2 if every adsorbate crowds every other), and wrongly in 3 of the 11 that didn't. It was off by 78 K (16%; +58 K) in 18 lowest reported temperatures of growth, against 47 K for guessing, and by 267 K (50%; +255 K) in 8 of decomposition, or 126 K (24%; +37 K) with graphite, against 86 K. Temperatures outside 50 to 650 °C count as those ends, and without graphite 9 of the 15 precursors didn't decompose below 650 °C. Most of the processes that grew the metal burn the ligands of Ru, Rh or Ir, and none confirms the model's growth from a chloride, or of a silicide or an aluminide. The model also missed our pass mark on published processes for Co, Cu, Ni, Pt, W and four nitrides, with no silicide or aluminide among them. They were listed beforehand, but the model was then changed after runs on closely related cycles, and a few weren't calculated. In rev-vdW-DF2 it grew the metal in 13 of 15 that did (7 if every adsorbate crowds every other, and 4 in RPBE), though two of those were only a Cu precursor's own decomposition. The count stayed at 13 until more of nitrogen's steps were added, which made it 14, but that came after these results had been seen, so the gain is no test. It grew the metal in just 2 of 12 more that had been set aside as poorer tests. It grew a conducting nitride in 2 of 10 that did, and only from 450 °C. Of 28 that gave an oxide, another nitride or nothing, it wrongly grew the conductor in 11 (4 with that crowding), and nothing in 14. With O₂ or O₃ as the only co-reactant, all 12 processes of Co, Cu, Ni and W really gave oxides, but it gave the metal in 7. It was off by a mean 122 K (23% of the absolute temperature; +89 K with its sign) in 11 lowest reported temperatures of growth, most of all on the nitrides, against 79 K for guessing their median. In 11 temperatures of decomposition, many only bounds and none on Cu or Ni, it was off by 264 K (51%; +264 K), or 135 K (26%; +84 K) with graphite, against 66 K. Those figures count as 650 °C the 2 that didn't grow below that, and the 7 that didn't decompose (1 with graphite)."], "members": [{"member": "Mo(110)", "note": "With shared crowding, 0 K. At 350 °C rev-vdW-DF2 favours solid MoSi2 after Si2H6, by 0.56 eV an atom. The model keeps such atoms on top, for another dose to remove, so a real film may be less pure, or that solid. MoBr3 leaves as fast as its vapour pressure in the model allows at 400 °C in r²SCAN+rVV10. That rate is an upper bound, and the pressure can be several powers of ten off, so any etching, onset or end of growth there is unsure.", "optB88-vdW": 175.0, "RPBE": 350.0}, {"member": "Mo₃Si(110)", "note": "Any metal from the precursor by itself grows at this compound face's rates, though it would soon cover the face, so such growth may be false. MoBr3 leaves as fast as its vapour pressure in the model allows at 400 °C in r²SCAN+rVV10. That rate is an upper bound, and the pressure can be several powers of ten off, so any etching, onset or end of growth there is unsure.", "rev-vdW-DF2": 0.0, "r²SCAN+rVV10": 0.0, "optB88-vdW": 0.0, "RPBE": 0.0}, {"member": "Mo₅Si₃(110)", "note": "Any metal from the precursor by itself grows at this compound face's rates, though it would soon cover the face, so such growth may be false. MoBr3 leaves as fast as its vapour pressure in the model allows at 350 to 450 °C in rev-vdW-DF2; 400 to 500 °C in r²SCAN+rVV10; 375 to 475 °C in optB88-vdW. That rate is an upper bound, and the pressure can be several powers of ten off, so any etching, onset or end of growth there is unsure.", "rev-vdW-DF2": 0.0, "r²SCAN+rVV10": 0.0, "optB88-vdW": 0.0, "RPBE": 0.0}, {"member": "hexagonal MoSi₂(10-11)", "note": "The model keeps such atoms on top, for another dose to remove, so a real film may be less pure, or that solid. Any metal from the precursor by itself grows at this compound face's rates, though it would soon cover the face, so such growth may be false. MoBr3 leaves as fast as its vapour pressure in the model allows at 400 °C in r²SCAN+rVV10. That rate is an upper bound, and the pressure can be several powers of ten off, so any etching, onset or end of growth there is unsure. At 75 °C in optB88-vdW, where no growth is given, Mo starts to deposit within 200 more cycles, though perhaps not as the pure film. A functional was run so long at one temperature at most, so growth may start late at others too. Such swings need the model's uniform layer, and may not be real. In rev-vdW-DF2 at 100 to 400 °C a dose converts or removes nearly all of the main solid in the one layer within reach, so with a deeper reach it might go on. Near or below the simulated amounts of Br*, DFT's layers rebuild the face or react, so their saturation is unsure, and a real face may go on reacting.", "RPBE": 0.0}, {"member": "tetragonal MoSi₂(110)", "note": "With shared crowding, 50 K. Any metal from the precursor by itself grows at this compound face's rates, though it would soon cover the face, so such growth may be false. MoBr3 leaves as fast as its vapour pressure in the model allows at 350 to 400 °C in rev-vdW-DF2; 400 to 500 °C in r²SCAN+rVV10; 375 to 425 °C in optB88-vdW. That rate is an upper bound, and the pressure can be several powers of ten off, so any etching, onset or end of growth there is unsure. At 275 °C in optB88-vdW the cycles don't settle, but swing, and their mean is given. Such swings need the model's uniform layer, and may not be real. In rev-vdW-DF2 at 375 to 400 °C a dose converts or removes nearly all of the main solid in the one layer within reach, so with a deeper reach it might go on."}, {"member": "tetragonal MoSi₂(112)", "note": "With shared crowding, 0 K. At 325 °C rev-vdW-DF2 favours solid MoBr2 after MoBr4, by 0.10 eV an atom. The model keeps such atoms on top, for another dose to remove, so a real film may be less pure, or that solid. Any metal from the precursor by itself grows at this compound face's rates, though it would soon cover the face, so such growth may be false. MoBr3 leaves as fast as its vapour pressure in the model allows at 400 °C in r²SCAN+rVV10. That rate is an upper bound, and the pressure can be several powers of ten off, so any etching, onset or end of growth there is unsure. In rev-vdW-DF2 at 250 to 400 °C a dose converts or removes nearly all of the main solid in the one layer within reach, so with a deeper reach it might go on. Near or below the simulated amounts of Si*, DFT's layers rebuild the face or react, so their saturation is unsure, and a real face may go on reacting.", "rev-vdW-DF2": 200.0, "r²SCAN+rVV10": 100.0, "RPBE": 0.0}]}]}